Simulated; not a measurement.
{"formula": "Ag2GeP2", "space_group": "I-42d", "property": "band gap", "method": {"name": "HSE06, without phonons or spin–orbit coupling, but for the values that name the coupling", "program": "dft", "known_error": "In our tests on 80 compounds of Cu or Ag, HSE06 missed the measured gap by 0.35 eV on average, and was usually too narrow."}, "notes": ["The change that spin–orbit coupling makes to the gap is from HSE06 made self-consistent with it."], "caution": "Some of these results are doubtful; see the notes after them.", "values": {"band_gap_eV": 0.19, "gap_type": "direct", "valence_top_at": "Γ", "conduction_bottom_at": "Γ", "least_direct_gap_eV": 0.19, "band_gap_with_spin_orbit_eV": 0.18, "least_direct_gap_with_spin_orbit_eV": 0.18}, "structure": {"cell": {"a": 6.686, "c": 8.605}, "sites": [["Ag", "8d", 0.4436, 0.25, 0.125], ["Ge", "4a", 0, 0, 0], ["P", "8d", 0.819, 0.25, 0.125]], "relaxed_in": "r²SCAN", "starting_structure": "a guess, made by putting other elements into another crystal's structure, and relaxing or resizing it with learned potentials"}, "ground_state": {"method": "r²SCAN", "program": "dft", "energy_above_hull_meV_per_atom": 36, "band_gap_eV": 0.0, "magnetic_order": "none"}, "notes_on_the_results": {"notes": ["In so narrow a gap the coupling may have inverted the bands, which this calculation doesn't check.", "The remaining notes are on the crystal's structure and ground state.", "The ground state's bands, in r²SCAN, touch or overlap only slightly, and that functional can close a real gap."]}, "run_times": {"this_property": ["HSE06 single point with band energies, 3 runs (10 atoms, 5×5×5 k-mesh): from 34 s (bands at 2 k-points) to 38 s (bands at 3 k-points) on 16 vCPUs (AMD EPYC), summing to 1.8 min.", "r²SCAN+SOC single point with band energies (10 atoms, 144 k-points, with a search for the band edges over many further k-points): 21 s on 16 vCPUs (AMD EPYC).", "HSE06+SOC single point with band energies, 3 runs (10 atoms, 5×5×5 k-mesh): from 3.5 min (bands at 2 k-points) to 4.0 min (bands at 3 k-points) on 32 vCPUs (AMD EPYC), summing to 11 min.", "Together these used 6.4 vCPU-hours."]}}